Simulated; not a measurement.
{"property": "segregation of a dopant, solute or vacancy to a planar fault", "host": "Si", "host_structure": "diamond-cubic", "fault": "coherent twin boundary on (1 1 1)", "guest": "Bi on a site of Si, at a charge of +1", "series": ["Guests on sites of Si at the coherent twin boundary on (1 1 1) in diamond-cubic Si"], "definition": "A segregation energy is that of the cell with the guest at a site, less that with it at the reference, 8.2 Å from the fault's middle. A negative one means that the fault binds the guest. The cell has a uniform background of opposite charge, and no free carriers. The record is for this charge alone, which needn't be the stable one.", "method": "r²SCAN in VASP 6.6.1, with plane waves and PAW, in a fixed periodic cell of 288 sites, in which the faults lie 19 Å apart and the guest 13.3 Å from its images. The learned potential PET-MAD, which knows no charge, relaxed 24 starts, with the guest or its neighbours pushed off each site. r²SCAN relaxed every atom, from each ideal site, shaken and without symmetry. It took the PAW files Si and Bi_d, and our own optimiser moved the atoms. Any Bader charges are critic2's, on VASP's grid, and any moments are within the PAW spheres. The plane waves had a cutoff of 350 eV, with Gaussian smearing of 0.01 eV, and energies are taken to zero width. The k-mesh was 2×2×1, shifted off Γ. Each final structure was run with and without spin, unless it had closed shells and a gap of over 0.4 eV, and the lower state kept. HSE06 and PBEsol repeated the main sites as single points on r²SCAN's structures, at 350 and 350 eV. The structures were scaled by 0.999 for PBEsol, which brings the pure host to that functional's own volume. HSE06 began from r²SCAN's spin, at the one k-point (¼, ¼, ¼) and with a coarser grid for the orbitals, and its energies add r²SCAN's change from those to its own mesh and grid. There is no spin–orbit coupling, and no vibration or temperature. Neighbours are listed out to 2.87 Å, or to 1.22 times the nearest one's distance if that is more. The clean fault's and the perfect crystal's values are from smaller cells, with their own meshes and cutoffs. VASP's warning BRMIX is harmless where it comes from starting a charged cell with neutral atoms' densities.", "known_errors": "No segregation energy has been checked against a measurement. Wider or longer cells moved ten guests' energies by 0.003 eV (3%) on average, and at most by 0.019. A search with about three times the starts, and harder shakes, changed one of 32 cases drawn at random by over 0.01 eV: an interstitial H, by 0.08. None of those guests had a lone pair. Any checks and tests that are quoted were made in another program, our DFT code, on like cells. On 33 cases in semiconductors, the two programs' segregation energies differed on average by 0.005 eV (2%) in r²SCAN and 0.004 (2%) in HSE06, and at most by 0.04 of 1.5 eV.", "segregation_energy_on_the_site_nearest_the_fault's_middle_eV": {"r2SCAN": -0.074, "HSE06": -0.063, "PBEsol": -0.067}, "agreement": "The methods agree on the sign. They span 0.011, or 16% of their mean size.", "sites": [{"height_ang": -1.19, "segregation_energy_eV": {"r2SCAN": -0.074, "HSE06": -0.063, "PBEsol": -0.067}, "r2SCAN": {"without_the_guest": {"stacking": "hexagonal", "neighbours_ang": "3 Si at 2.356, 1 Si at 2.374"}, "neighbours_ang": "3 Si at 2.622, 1 Si at 2.637", "move_off_the_site_ang": 0.01, "bader_charge_e": -0.3, "gap_on_a_mesh_that_misses_the_band_edges_eV": 0.79}}, {"height_ang": -1.97, "segregation_energy_eV": {"r2SCAN": -0.001, "HSE06": 0.003, "PBEsol": 0.002}, "r2SCAN": {"without_the_guest": {"stacking": "cubic", "neighbours_ang": "4 Si at 2.356"}, "neighbours_ang": "4 Si at 2.621", "move_off_the_site_ang": 0.01, "bader_charge_e": -0.2, "gap_on_a_mesh_that_misses_the_band_edges_eV": 0.72}}, {"height_ang": -4.33, "segregation_energy_eV": {"r2SCAN": 0.007}, "r2SCAN": {"without_the_guest": {"stacking": "cubic", "neighbours_ang": "4 Si at 2.355"}, "neighbours_ang": "4 Si at 2.618", "move_off_the_site_ang": 0.0, "bader_charge_e": -0.3, "gap_on_a_mesh_that_misses_the_band_edges_eV": 0.8}}, {"height_ang": -5.11, "segregation_energy_eV": {"r2SCAN": -0.002}, "r2SCAN": {"without_the_guest": {"stacking": "cubic", "neighbours_ang": "4 Si at 2.355"}, "neighbours_ang": "4 Si at 2.620", "move_off_the_site_ang": 0.01, "bader_charge_e": -0.3, "gap_on_a_mesh_that_misses_the_band_edges_eV": 0.8}}, {"height_ang": -7.47, "segregation_energy_eV": {"r2SCAN": 0.0}, "r2SCAN": {"without_the_guest": {"stacking": "cubic", "neighbours_ang": "4 Si at 2.355"}, "neighbours_ang": "4 Si at 2.620", "move_off_the_site_ang": 0.0, "bader_charge_e": -0.3, "gap_on_a_mesh_that_misses_the_band_edges_eV": 0.81}}, {"height_ang": 8.25, "role": "the reference", "stands_at_eV": 0.0, "r2SCAN": {"without_the_guest": {"stacking": "cubic", "neighbours_ang": "4 Si at 2.355"}, "neighbours_ang": "4 Si at 2.620", "move_off_the_site_ang": 0.0, "bader_charge_e": -0.3, "gap_on_a_mesh_that_misses_the_band_edges_eV": 0.81}}], "clean_fault_r2SCAN": {"energy_mJ_per_m2": 19.0, "expansion_along_the_normal_ang": 0.017, "volume_for_each_site_ang3": 20.14}, "perfect_crystal_r2SCAN": {"space_group": "Fd-3m (227)", "unstrained_cell_to_which_the_indices_refer": {"a_ang": 5.44, "b_ang": 5.44, "c_ang": 5.44, "alpha": 90.0, "beta": 90.0, "gamma": 90.0}, "bulk_modulus_at_fixed_shape_and_sites_GPa": 98, "unstrained_gap_on_its_own_denser_mesh_eV": 0.78}, "structures_r2SCAN": {"about": "The atoms are those nearest the guest, in Å from it, with z along the fault's normal.", "cell_ang": [[11.54, -6.663, 0.0], [0.0, 13.325, 0.0], [0.0, 0.0, 37.723]], "at_a_height_of_-1.19_ang": ["Bi 0.000 0.000 0.000", "Si 0.001 -2.468 -0.886", "Si -2.137 1.235 -0.886", "Si 2.137 1.234 -0.887", "Si 0.001 0.001 2.637", "Si -1.959 -3.380 0.002", "Si 1.960 -3.380 0.002", "Si -3.907 -0.006 0.002", "Si 1.949 3.388 0.001", "Si 3.908 -0.006 0.001", "Si -1.947 3.388 0.001", "Si 0.001 -2.246 -3.214", "Si 1.946 1.124 -3.215", "Si -1.945 1.124 -3.214", "Si 1.964 1.134 3.206", "Si 0.001 -2.266 3.206", "Si -1.962 1.134 3.206"], "at_the_reference": ["Bi 0.000 0.000 0.000", "Si 2.135 1.233 -0.883", "Si 0.000 -2.465 -0.883", "Si -2.135 1.233 -0.883", "Si 0.000 0.000 2.621", "Si -1.960 -3.378 0.004", "Si -3.905 -0.008 0.004", "Si 1.946 3.387 0.004", "Si 3.906 -0.008 0.005", "Si 1.961 -3.378 0.005", "Si -1.945 3.387 0.005", "Si -1.964 -1.134 3.191", "Si 1.964 -1.134 3.191", "Si 0.000 2.268 3.191", "Si 0.001 -2.247 -3.211", "Si 1.947 1.124 -3.211", "Si -1.946 1.124 -3.212"]}, "run_times": ["r²SCAN relaxation of the perfect crystal, in VASP (2 atoms): 40 s on 16 vCPUs (AMD EPYC).", "r²SCAN relaxation of a fault, with single points of it and of the perfect crystal, in VASP (24 atoms): 175 s on 32 vCPUs (Intel Xeon).", "a search of a guest's sites and forms on the learned potential PET-MAD (288 atoms): 106 s on 16 vCPUs (Intel Xeon).", "r²SCAN runs of the wide cell without a guest, in VASP, 2 runs (288 atoms): 935 to 2,987 s each on 32 vCPUs (AMD EPYC).", "r²SCAN relaxation and single point of a guest at one site, in VASP, 6 runs (288 atoms): 2,561 to 5,560 s each on 32 vCPUs (AMD EPYC, Intel Xeon).", "HSE06 single points on r²SCAN's structures, in VASP, 3 runs (288 atoms): 4,041 to 5,058 s each on 32 vCPUs (AMD EPYC, Intel Xeon).", "PBEsol search for the perfect crystal's volume, in VASP (2 atoms): 10 s on 16 vCPUs (Intel Xeon).", "PBEsol single points on r²SCAN's structures, in VASP, 3 runs (288 atoms): 470 to 649 s each on 32 vCPUs (AMD EPYC, Intel Xeon)."]}